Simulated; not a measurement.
{"formula": "Y4AlSn3", "space_group": "Pmm2", "property": "orbital make-up of the electronic states", "method": {"name": "r²SCAN, with Löwdin's projections of the states", "program": "our DFT code", "known_error": "In our tests on 61 crystals, our DFT code and VASP agreed within 0.05 eV on a centre and 1 point on a share nine times in ten, but another choice of orbitals often changes a share by 10 to 60% of itself, and typically moves a centre by 0.1 eV, or by 0.3 for an early metal's d and 0.7 for a metal's p."}, "notes": ["Our DFT code projects the states on free atoms' orbitals, made orthogonal by Löwdin's method, and our own script averages over energy, so counts and shares are approximate.", "A shell's centre is the mean energy of the middle 80% of its filled states, over all its element's atoms, and its marks are the means around their 10% and 90% points. Its count includes its share of the bonds, so a formally empty shell has one too.", "Energies are from the Fermi level, and states are counted down to −17 eV. A shell may have gaps between its marks, so its centre is a mean and needn't be a level. Weight in a distant band can pull a mark far out, and the centre too.", "Densities of states are of both spins, and are converged to about 5%, except beside narrow peaks and in dips. Those at the Fermi level are averaged over about 0.1 eV, so beside a steep edge they take in its tail.", "The rest of the states lies in shells that aren't named, such as most elements' outer s, or in no orbital, as between the atoms. Most metals' empty p shells aren't projected on, so their neighbours' counts and shares take in part of that weight.", "The d shell of Y is wide enough to take in part of the neighbours' states, so its weight in the filled states and at the Fermi level can be too high.", "These states are calculated without spin–orbit coupling, which would split Sn 5p."], "values": {"filled_shells": {"Y 4d": {"electrons_per_atom": 2.1, "centre_eV": -1.73, "lower_mark_eV": -5.8, "upper_mark_eV": -0.2}, "Al 3p": {"electrons_per_atom": 2.3, "centre_eV": -1.97, "lower_mark_eV": -6.0, "upper_mark_eV": -0.6}, "Sn 5s": {"electrons_per_atom": 1.3, "centre_eV": -7.74, "lower_mark_eV": -9.4, "upper_mark_eV": -4.7}, "Sn 5p": {"electrons_per_atom": 3.0, "centre_eV": -2.52, "lower_mark_eV": -5.2, "upper_mark_eV": -1.0}}, "states_at_the_fermi_level_per_eV_per_atom": 0.57, "mean_states_per_eV_per_atom_in_ranges_from_the_fermi_level": {"−1.5 to 0 eV": 0.61, "−0.3 to 0 eV": 0.56, "0 to 0.3 eV": 0.56, "0 to 1.5 eV": 0.5}, "shares_at_the_fermi_level_percent": {"Y 4d": 75, "Sn 5p": 13, "Al 3p": 7, "the rest": 5}, "states_at_the_fermi_level_per_eV_per_atom_of_its_element": {"Y 4d": 0.85, "Al 3p": 0.32, "Sn 5s": 0.006, "Sn 5p": 0.2}}, "structure": {"cell": {"a": 4.228, "b": 4.509, "c": 11.322}, "sites": [["Y", "1a", 0, 0, 0], ["Y", "1b", 0, 0.5, 0.5095], ["Y", "1c", 0.5, 0, 0.28], ["Y", "1d", 0.5, 0.5, 0.7779], ["Al", "1a", 0, 0, 0.7248], ["Sn", "1b", 0, 0.5, 0.2363], ["Sn", "1c", 0.5, 0, 0.5622], ["Sn", "1d", 0.5, 0.5, 0.0516]], "relaxed_in": "r²SCAN", "starting_structure": "a guess, made by putting other elements into a known structure and scaling its cell"}, "ground_state": {"method": "r²SCAN", "program": "our DFT code", "energy_above_hull_meV_per_atom": 44, "magnetic_order": "none"}, "notes_on_the_results": {"notes": ["Within 1.5 eV of the Fermi level the density of states, per eV and atom and averaged over about 0.1 eV, is highest (0.92) at −1.40 eV. It stays above half of that from −2.98 to −1.12 eV, which reaches beyond those 1.5 eV. Within 1.5 eV of the Fermi level it is lowest (0.37) at −0.85 eV."]}, "run_times": {"this_property": ["Our DFT code, r²SCAN single point with density of states (8 atoms, 288 k-points, 1,440-point k-mesh for the density of states): 45 s on 16 vCPUs (AMD EPYC)."]}}